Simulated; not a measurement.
{"formula": "AgSb3S5", "space_group": "C2/m", "property": "orbital make-up of the electronic states", "method": {"name": "r²SCAN, with Löwdin's projections of the states", "program": "our DFT code", "known_error": "In our tests on 61 crystals, our DFT code and VASP agreed within 0.05 eV on a centre and 1 point on a share nine times in ten, but another choice of orbitals often changes a share by 10 to 60% of itself, and typically moves a centre by 0.1 eV, or by 0.3 for an early metal's d and 0.7 for a metal's p."}, "notes": ["Our DFT code projects the states on free atoms' orbitals, made orthogonal by Löwdin's method, and our own script averages over energy, so counts and shares are approximate.", "A shell's centre is the mean energy of the middle 80% of its filled states, over all its element's atoms, and its marks are the means around their 10% and 90% points. Its count includes its share of the bonds, so a formally empty shell has one too.", "Energies are from the valence-band top, and states are counted down to −12 eV, or −17 for Sb 5s, Sb 5p and S 3p. A shell may have gaps between its marks, so its centre is a mean and needn't be a level. Weight in a distant band can pull a mark far out, and the centre too.", "The shares of the highest filled and the lowest empty state are means over any states that are degenerate with them. Those within 0.3 eV can differ, since a flatter band nearby can outweigh that state.", "The rest of the states lies in shells that aren't named, such as most elements' outer s, or in no orbital, as between the atoms. Most metals' empty p shells aren't projected on, so their neighbours' counts and shares take in part of that weight.", "These states are calculated without spin–orbit coupling, which would split Sb 5p.", "The remaining notes are on the crystal's structure and ground state.", "r²SCAN puts Cu's and Ag's filled d levels too high, so such a compound's gap is typically 0.6 to 1.1 eV too narrow, and can close."], "values": {"filled_shells": {"Ag 4d": {"electrons_per_atom": 9.8, "centre_eV": -3.59, "lower_mark_eV": -4.8, "upper_mark_eV": -2.1}, "Sb 5s": {"electrons_per_atom": 1.9, "centre_eV": -8.65, "lower_mark_eV": -13.5, "upper_mark_eV": -1.5}, "Sb 5p": {"electrons_per_atom": 2.3, "centre_eV": null, "lower_mark_eV": null, "upper_mark_eV": -2.1}, "S 3p": {"electrons_per_atom": 4.6, "centre_eV": -3.42, "lower_mark_eV": -6.6, "upper_mark_eV": -1.1}}, "shares_within_0.3_eV_of_the_valence_band_top_percent": {"S 3p": 66, "Sb 5s": 19, "Ag 4d": 7, "Sb 5p": 4, "the rest": 4}, "shares_within_0.3_eV_of_the_conduction_band_bottom_percent": {"Sb 5p": 66, "S 3p": 11, "Ag 4d": 2, "Sb 5s": 1, "the rest": 20}, "shares_of_the_highest_filled_state_percent": {"S 3p": 64, "Sb 5s": 15, "Ag 4d": 11, "Sb 5p": 6, "the rest": 4}, "shares_of_the_lowest_empty_state_percent": {"Sb 5p": 72, "S 3p": 5, "Sb 5s": 1, "the rest": 22}}, "structure": {"cell": {"a": 13.368, "b": 3.936, "c": 16.307, "beta": 96.68}, "sites": [["Ag", "2a", 0, 0, 0], ["Ag", "2d", 0, 0.5, 0.5], ["Sb", "4i", 0.0201, 0, 0.2871], ["Sb", "4i", 0.2449, 0, 0.613], ["Sb", "4i", 0.285, 0, 0.1057], ["S", "4i", 0.0748, 0, 0.863], ["S", "4i", 0.145, 0, 0.4413], ["S", "4i", 0.3452, 0, 0.9671], ["S", "4i", 0.3515, 0, 0.7538], ["S", "4i", 0.4051, 0, 0.3528]], "relaxed_in": "r²SCAN", "starting_structure": "a guess, made by putting other elements into another crystal's structure, and relaxing or resizing it with learned potentials"}, "ground_state": {"method": "r²SCAN", "program": "our DFT code", "energy_above_hull_meV_per_atom": 35, "magnetic_order": "none"}, "notes_on_the_results": {"notes": ["Part of Sb 5p lies far down, among the s bands, which pull its lower mark down to −12.9 eV, and can pull its centre too, which comes out at −5.14 eV, so neither is given as a value."]}, "run_times": {"this_property": ["Our DFT code, r²SCAN single point with density of states (18 atoms, 192 k-points, 900-point k-mesh for the density of states): 86 s on 16 vCPUs (AMD EPYC)."]}}